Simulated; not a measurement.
{"property": "ideal tensile strength", "host": "Ru", "host_structure": "fcc", "load": "tension along [2 2 1]", "series": ["Ideal strengths of fcc Ru", "The ideal strength of fcc crystals in tension along [2 2 1]"], "definition": "The crystal is stretched along [2 2 1], which is z, with its atoms and the other five stresses relaxed. The x axis is along [1 -1 0]. The ideal strength is the first peak of the true stress against the engineering strain, along a path that keeps the cell's periodicity and the symmetry that the load leaves. It is an upper bound for a crystal with no defects, and real ones usually fail far below it.", "method": "r²SCAN, PBEsol and RPBE each relaxed the crystal and followed its own path, in VASP 6.6.1 (a patched build), in a cell of 1 atom with 19,683 k-points and Methfessel–Paxton smearing of 0.16 eV. All values are from plane waves to 600 eV and the PAW dataset Ru_sv_GW. Stresses were corrected for the basis's Pulay stress. An optimiser of ours relaxed whatever the load's symmetry leaves free, until what was left should change the stress by about 1% or 0.02 GPa, though a point, even the peak, can be some 6% high where the crystal is about to give way. The highest point was then nudged, within that symmetry, and relaxed again more tightly. A fall of under 2% or 0.12 GPa isn't counted as a peak. The peak is the highest calculated point, so its strain can be off by half a step, and its stress can be about 2% low. The runs had no spin, and at the highest stress a start from parallel moments found no lower state. r²SCAN's path was tested near its highest stress, and further back if it was unstable there. The test took the phonons by finite displacements (Phonopy), at the 32 wavevectors of a supercell of 32 atoms with 240 k-points, and long waves in every direction from the elastic constants under that stress. It misses instabilities at other wavevectors, and any that has healed by that strain. Wavevectors are in the conventional cell's reciprocal vectors. There is no spin–orbit coupling, zero-point motion or temperature.", "known_errors": "On the cases calculated so far, the main method missed its check against published measurements, most of them taken from abstracts or at second hand: the limit in tension should be at least the strength of the best whiskers, nanowires and sheets, and was 2.4 times that at the median of 31 axes. But it was over 10% below in 5, mostly fcc metals along [1 1 0], whose measurements are themselves doubtful. Over all, the order was right in 84% of the pairs whose measurements differ by over 30%. In a sample of cases, a finer k-mesh with less smearing moved most peaks by under 1%, but several metals' by up to 7%. Where a curve pauses, the mesh can also decide whether that pause counts as the first peak, and so change the value severalfold. Single points in a second code, our DFT code, on the same structures gave most peak stresses within 2%, and all over 1 GPa within 6%. A metal's first slope is less certain than its peak. ", "peak_stress_GPa": {"r2SCAN": 43.4, "PBEsol": 44.5, "RPBE": 38.2}, "agreement": "The methods span 6.3 GPa, or 15% of their mean size.", "strain_at_the_peak_percent": {"r2SCAN": 15.0, "PBEsol": 15.0, "RPBE": 15.0}, "how_the_path_ends": {"r2SCAN, PBEsol and RPBE": "The stress passes through a smooth peak."}, "earlier_instability": "In r²SCAN the path becomes unstable at about 4.4% strain and 20.9 GPa, which is 48% of its highest stress, by a soft phonon at q = (1, 0, 0). Beyond that the crystal would leave this path. It may fail there, or turn into a less symmetric form that carries more, which wasn't followed.", "peak_stress_over_modulus_under_this_load_r2SCAN": 0.077, "unstrained_crystal": {"space_group": "Fm-3m (225)", "conventional_cell_to_which_the_indices_refer": {"r2SCAN": {"a_ang": 3.785}, "PBEsol": {"a_ang": 3.769}, "RPBE": {"a_ang": 3.829}}, "modulus_under_this_load_from_the_elastic_constants_r2SCAN_GPa": 560, "the_same_from_a_parabola_through_the_path's_first_three_points_r2SCAN_GPa": 560, "structure_r2SCAN": {"cell_ang": [[-1.338, -1.338, 1.892], [1.338, -1.338, 1.892], [0.0, 0.892, 2.523]], "atoms_ang": ["Ru 0.000 0.000 0.000"]}}, "path_r2SCAN": {"columns": ["strain_percent", "stress_GPa", "energy_meV_per_atom", "volume_change_percent", "strain_along_x_percent", "strain_along_y_percent", "the_Ru–Ru_bond_that_stretches_most_ang"], "rows": ["0.0 | 0.0 | 0.0 | 0.0 | 0.0 | 0.0 | 2.676", "1.0 | 5.41 | 2.2 | 0.6 | -0.1 | -0.4 | 2.701", "2.5 | 12.8 | 13.7 | 1.4 | -0.1 | -0.9 | 2.739", "5.0 | 23.3 | 51.5 | 2.9 | -0.2 | -1.8 | 2.803", "7.5 | 31.7 | 108.4 | 4.4 | -0.3 | -2.6 | 2.868", "10.0 | 38.2 | 180.1 | 5.9 | -0.6 | -3.2 | 2.933", "12.5 | 42.3 | 261.8 | 7.2 | -0.7 | -4.1 | 3.001", "15.0 | 43.4 | 348.1 | 8.2 | -0.8 | -5.1 | 3.072", "16.2 | 42.8 | 390.7 | 8.6 | -0.9 | -5.7 | 3.108", "17.5 | 40.8 | 431.6 | 8.7 | -1.0 | -6.6 | 3.147"]}, "tests_of_stability_r2SCAN": {"columns": ["strain_percent", "lowest_phonon", "stiffness_of_the_softest_long_wave_GPa"], "rows": ["2.5 | 2.63 THz at q = (1, 0, 0) | 115.6", "5.0 | 1.43i THz at q = (1, 0, 0) | 107.4", "7.5 | 3.04i THz at q = (1, 0, 0) | 101.4", "12.5 | 4.47i THz at q = (1, 0, 0) | 41.0"]}, "path_PBEsol_strain_percent_and_stress_GPa": "0.0 0.0; 1.0 5.56; 2.5 13.2; 5.0 24.0; 7.5 32.7; 10.0 39.4; 12.5 43.5; 15.0 44.5; 16.2 43.8; 17.5 41.6", "path_RPBE_strain_percent_and_stress_GPa": "0.0 0.01; 1.0 4.84; 2.5 11.4; 5.0 20.8; 7.5 28.1; 10.0 33.8; 12.5 37.5; 15.0 38.2; 16.2 37.5; 17.5 35.7", "at_the_highest_stress_r2SCAN": {"space_group": "C2/m (12)", "stresses_xx_yy_zz_yz_xz_xy_GPa_tension_positive": [-0.03, 0.01, 43.4, 0.05, 0.0, 0.0], "bonds_in_the_cell_with_their_lengths_unstrained_and_here_ang": ["1 Ru–Ru: 2.68 to 3.07", "2 Ru–Ru: 2.68 to 2.79", "1 Ru–Ru: 2.68 to 2.65", "2 Ru–Ru: 2.68 to 2.64"], "structure": {"cell_ang": [[-1.327, -1.27, 2.099], [1.327, -1.27, 2.099], [0.0, 0.846, 2.953]], "atoms_ang": ["Ru 0.000 0.000 0.000"]}}, "run_times": ["r²SCAN relaxation of the crystal, in VASP (1 atoms): 188 s on 16 vCPUs (AMD EPYC).", "r²SCAN relaxations along the path, in VASP, 2 runs (1 atoms): 1,310 to 1,419 s each on 16 vCPUs (AMD EPYC).", "r²SCAN single point at the peak, and a trial of moments, in VASP (1 atoms): 1,344 s on 16 vCPUs (AMD EPYC).", "r²SCAN phonons and stiffness of the unstrained crystal, in VASP (32 atoms): 2,394 s on 32 vCPUs (AMD EPYC).", "r²SCAN phonons and stiffness of the strained crystal, in VASP, 4 runs (32 atoms): 6,140 to 8,145 s each on 32 vCPUs (AMD EPYC, Intel Xeon).", "PBEsol relaxation of the crystal, in VASP (1 atoms): 27 s on 16 vCPUs (AMD EPYC).", "PBEsol relaxations along the path, in VASP (1 atoms): 994 s on 16 vCPUs (Intel Xeon).", "RPBE relaxation of the crystal, in VASP (1 atoms): 34 s on 16 vCPUs (AMD EPYC).", "RPBE relaxations along the path, in VASP (1 atoms): 1,147 s on 16 vCPUs (AMD EPYC)."]}